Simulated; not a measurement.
{"series": "Single impacts of Ar on bare Ru(0001), along the normal, aimed at a point 0.1 Å from the middle of the widest gap between the top atoms", "what_changes": "the impact's energy", "about": "These values are gathered from the members' own records, and the series may have further members that aren't given here. A pair of members is compared in the methods that have both. The methods disagree on it if two put it in opposite orders, each by more than any stated margin, and it's otherwise too close to tell if one is within that margin. Signs are counted likewise. A percentage is null where the mean size is within the margin. Agreement between methods doesn't show that they're right.", "quantities": [{"quantity": "the share of its energy that the projectile takes away, in %", "methods_and_checks": ["Each value is from one trajectory of a neutral atom into a slab at rest, by Born–Oppenheimer dynamics in VASP in the functional that is named. In r²SCAN this method passed our check against measured scattering and trapping of noble gases on Pt and W, which doesn't test damage or sputtering. The periodic cells are small, which can change what leaves and the damage. Such cells were tested against much larger ones with Ar, on a learned potential. Where either cell lost an atom off its top, both lost as many in about 70%. The counts of broken bonds differed by 28% of their mean. Bonds are judged by distance."], "members": [{"member": "15 eV", "note": "In r²SCAN: The Ar is reflected, and keeps 4.43 eV (29.6% of its energy). Nothing else leaves within 196 fs. No bond is left broken or new.", "r²SCAN": 29.6}, {"member": "25 eV", "note": "In r²SCAN: The Ar is reflected, and keeps 3.24 eV (13.0% of its energy). Nothing else leaves within 207 fs. No bond is left broken or new.", "r²SCAN": 13.0}, {"member": "35 eV", "note": "In r²SCAN: The Ar is reflected, and keeps 2.24 eV (6.4% of its energy). Nothing else leaves within 620 fs. No bond is left broken or new.", "r²SCAN": 6.4}, {"member": "50 eV", "note": "In r²SCAN: The Ar is reflected, and keeps 5.07 eV (10.1% of its energy). Nothing else leaves within 700 fs. No bond is left broken or new.", "r²SCAN": 10.1}, {"member": "75 eV", "note": "In r²SCAN: The Ar is reflected, and keeps 8.80 eV (11.7% of its energy). Nothing else leaves within 700 fs. Once relaxed, atoms of the slab that have moved by over 1 Å: 1 Ru (it began level with the host's top). The furthest move is 5.87 Å. Bonds between its remaining atoms that are broken: 9 Ru–Ru. New ones: 3 Ru–Ru (2.32 to 2.34 Å). Its own record lists a doubt.", "r²SCAN": 11.7}]}, {"quantity": "the projectile's greatest depth beneath the host's highest atom, in Å", "methods_and_checks": ["Each value is from one trajectory of a neutral atom into a slab at rest, by Born–Oppenheimer dynamics in VASP in the functional that is named. In r²SCAN this method passed our check against measured scattering and trapping of noble gases on Pt and W, which doesn't test damage or sputtering."], "members": [{"member": "15 eV", "r²SCAN": -0.79}, {"member": "25 eV", "r²SCAN": -0.39}, {"member": "35 eV", "r²SCAN": 0.25}, {"member": "50 eV", "r²SCAN": 0.72}, {"member": "75 eV", "note": "Its own record lists a doubt.", "r²SCAN": 0.93}]}, {"quantity": "the greatest kinetic energy of any of the slab's atoms, in eV", "methods_and_checks": ["Each value is from one trajectory of a neutral atom into a slab at rest, by Born–Oppenheimer dynamics in VASP in the functional that is named. In r²SCAN this method passed our check against measured scattering and trapping of noble gases on Pt and W, which doesn't test damage or sputtering."], "members": [{"member": "15 eV", "r²SCAN": 2.26}, {"member": "25 eV", "r²SCAN": 4.52}, {"member": "35 eV", "r²SCAN": 6.36}, {"member": "50 eV", "r²SCAN": 13.59}, {"member": "75 eV", "note": "Its own record lists a doubt.", "r²SCAN": 36.98}]}, {"quantity": "the potential energy at the step with the greatest force on the projectile, in eV", "methods_and_checks": ["Single points in VASP on structures from one r²SCAN trajectory for each member, counted from the slab at rest and the projectile far away. All the methods share those structures, and what an impact leaves is partly chance, so their agreement doesn't make a jump between members a trend. No such energy has been checked against a measurement."], "members": [{"member": "15 eV", "r²SCAN": 10.75, "r²SCAN+rVV10": 10.51, "PBEsol": 9.85, "RPBE": 11.77}, {"member": "25 eV", "r²SCAN": 14.82, "r²SCAN+rVV10": 14.58, "PBEsol": 13.8, "RPBE": 15.9}, {"member": "35 eV", "r²SCAN": 18.43, "r²SCAN+rVV10": 18.19, "PBEsol": 17.35, "RPBE": 19.59}, {"member": "50 eV", "r²SCAN": 25.1, "r²SCAN+rVV10": 24.81, "PBEsol": 23.89, "RPBE": 26.75}, {"member": "75 eV", "note": "Its own record lists a doubt.", "r²SCAN": 44.99, "r²SCAN+rVV10": 44.72, "PBEsol": 43.66, "RPBE": 46.54}], "agreement": {"margin": 0.2, "all methods": {"on_each_member's_sign": {"agree": 5, "disagree": 0}, "on_each_pair's_order": {"agree": 10, "disagree": 0}}, "r²SCAN+rVV10 against r²SCAN": {"on_each_member's_sign": {"agree": 5, "disagree": 0}, "on_each_pair's_order": {"agree": 10, "disagree": 0}, "mean_difference": -0.256, "mean_absolute_difference_as_percent_of_the_mean_size": 1.1, "mean_absolute_difference_in_changes_between_members_as_percent_of_their_mean_size": 0.2}, "PBEsol against r²SCAN": {"on_each_member's_sign": {"agree": 5, "disagree": 0}, "on_each_pair's_order": {"agree": 10, "disagree": 0}, "mean_difference": -1.11, "mean_absolute_difference_as_percent_of_the_mean_size": 4.9, "mean_absolute_difference_in_changes_between_members_as_percent_of_their_mean_size": 1.3}, "RPBE against r²SCAN": {"on_each_member's_sign": {"agree": 5, "disagree": 0}, "on_each_pair's_order": {"agree": 10, "disagree": 0}, "mean_difference": 1.29, "mean_absolute_difference_as_percent_of_the_mean_size": 5.7, "mean_absolute_difference_in_changes_between_members_as_percent_of_their_mean_size": 2.2}}}]}